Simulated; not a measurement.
{"series": "Adsorption of the radicals CH3, NH2, OH and F on Si(100)-(2×1), with one Br on each dimer atom", "what_changes": "the element", "about": "These values are gathered from the members' own records, and the series may have further members that aren't given here. A pair of members is compared in the methods that have both. The methods disagree on it if two put it in opposite orders, each by more than any stated margin, and it's otherwise too close to tell if one is within that margin. Signs are counted likewise. A percentage is null where the mean size is within the margin. Agreement between methods doesn't show that they're right.", "quantities": [{"quantity": "adsorption energy, in eV", "methods_and_checks": ["Plane-wave PAW DFT, with one adsorbate in a periodic slab's cell. A learned potential proposed the poses, r²SCAN+rVV10 relaxed the best, and the other functionals took its lowest structure, which they relaxed again on metals and left as it was elsewhere, so another form may be lower in them. Each value is for the lowest structure found in which the adsorbate stays whole, counted from the clean slab and the free adsorbate, and is negative for binding. A member that reacted in every start, or in effect in its lowest structure, is missing. Reactions weren't searched for and no barrier was calculated, so a member with no remark on a lower product may be only metastable too. Members can also differ in their cell, as each one's coverage shows, and unlike surfaces in their slab's thickness and in how fully they're ended."], "members": [{"member": "NH2", "note": "0.8 per nm²; N bonded to the surface's Si at 1.72 Å, with 1 Si–Si bond of the slab opened, reaching below the outermost atoms; the search also met a lower product of a reaction, at -2.13 eV in r²SCAN+rVV10; that product may have a partly filled band, so its energy may depend more than usual on the coverage; its class is unchecked against measurements; its own record has a doubt", "r²SCAN+rVV10": -1.49, "rev-vdW-DF2": -1.56, "RPBE-D3": -1.26, "HSE06-D3": -1.54, "ωB97M-V": -1.61}, {"member": "OH", "note": "0.8 per nm²; O bonded to the surface's Si at 1.64 Å, hydrogen-bonded, with 1 Si–Si bond of the slab opened, reaching below the outermost atoms; its class is unchecked against measurements", "r²SCAN+rVV10": -2.58, "rev-vdW-DF2": -2.65, "RPBE-D3": -2.3, "HSE06-D3": -2.5, "ωB97M-V": -2.59}, {"member": "F", "note": "0.8 per nm²; F bonded to the surface's Si at 1.62 Å, with 1 Si–Si bond of the slab opened, reaching below the outermost atoms; its class is unchecked against measurements", "r²SCAN+rVV10": -3.66, "rev-vdW-DF2": -3.75, "RPBE-D3": -3.37, "HSE06-D3": -3.44, "ωB97M-V": -3.56}], "agreement": {"margin": 0.05, "all methods": {"on_each_member's_sign": {"agree": 3, "disagree": 0}, "on_each_pair's_order": {"agree": 3, "disagree": 0}}, "rev-vdW-DF2 against r²SCAN+rVV10": {"on_each_member's_sign": {"agree": 3, "disagree": 0}, "on_each_pair's_order": {"agree": 3, "disagree": 0}, "mean_difference": -0.0767, "mean_absolute_difference_as_percent_of_the_mean_size": 3.0, "mean_absolute_difference_in_changes_between_members_as_percent_of_their_mean_size": 0.9}, "RPBE-D3 against r²SCAN+rVV10": {"on_each_member's_sign": {"agree": 3, "disagree": 0}, "on_each_pair's_order": {"agree": 3, "disagree": 0}, "mean_difference": 0.267, "mean_absolute_difference_as_percent_of_the_mean_size": 10.3, "mean_absolute_difference_in_changes_between_members_as_percent_of_their_mean_size": 2.8}, "HSE06-D3 against r²SCAN+rVV10": {"on_each_member's_sign": {"agree": 3, "disagree": 0}, "on_each_pair's_order": {"agree": 3, "disagree": 0}, "mean_difference": 0.0833, "mean_absolute_difference_as_percent_of_the_mean_size": 4.5, "mean_absolute_difference_in_changes_between_members_as_percent_of_their_mean_size": 12.4}, "ωB97M-V against r²SCAN+rVV10": {"on_each_member's_sign": {"agree": 3, "disagree": 0}, "on_each_pair's_order": {"agree": 3, "disagree": 0}, "mean_difference": -0.01, "mean_absolute_difference_as_percent_of_the_mean_size": 3.0, "mean_absolute_difference_in_changes_between_members_as_percent_of_their_mean_size": 10.1}}}]}